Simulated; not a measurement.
{"title": "Diffusion of Rh through ZrSi₂, as an interstitial", "series": ["Guests in ZrSi₂, between the sites", "Rh in silicides, between the sites"], "method": "Plane-wave PAW DFT in our DFT code, in a neutral periodic cell of the ideal crystal, of fixed size, at 0 K, with no zero-point energy or spin–orbit coupling. The learned potential PET-MAD-S 1.6 proposed starting structures, and gives none of the values. r²SCAN relaxed them with quicker settings: a 2×2×2 k-mesh, a smearing of 0.2 eV, coarser grids, larger cores for a host's late metals, and plane waves that fade out around 390 eV. r²SCAN's energies are single points at those structures, on a 5×5×5 mesh (interpolated from a coarser one) with that cutoff at 450 eV and a search for lower electronic and magnetic states, and are extrapolated from a smearing of 0.1 eV to none. PBEsol, RPBE and optB86b-vdW gave single points on the coarse mesh, with spin only where r²SCAN has moments and with those structures stretched to each one's own lattice, and take r²SCAN's correction for the mesh.", "search": "The potential found 15 forms and tried 87 paths between them. r²SCAN then made 17 relaxations, screened the saddles that could matter by single points, and made 9 climbing-image elastic bands, from bent starts. No saddle's vibrations were calculated. The search lets the guest push out a host atom that stays near, but adds no other defect to the ideal crystal. This is diffusion through the perfect lattice, while in a real film grain boundaries are often much faster.", "definitions": "The migration barrier is the highest saddle of the lowest path found on which the guest can travel without end, over the defect's lowest form. The highest saddle over the guest's own element is the solution energy plus the barrier. The guest comes from face-centred cubic Rh. A relaxation volume is by how much the defect would swell the crystal at a fixed shape (which the bulk modulus also assumes), and directions are on the conventional cell's three axes.", "known_errors": "Interstitials' barriers in compounds haven't been checked against measurements. In tests, a final mesh 1.6 times as dense moved 9 barriers by 0.01 eV on average (0.4% of their size, and 0.03 eV at most), and 21 vacancies' formation energies by 0.03 eV on average (1.4% of their size, and 0.13 eV at most). Cells of twice the size moved 14 barriers by 0.09 eV on average (3.0% of their size, and 0.39 eV at most), and 12 vacancies' formation energies by 0.07 eV on average (2.3% of their size, and 0.29 eV at most). VASP in our DFT code's place moved 7 barriers by 0.01 eV on average (0.3% of their size, and 0.02 eV at most), and 4 vacancies' formation energies by 0.01 eV on average (0.3% of their size, and 0.02 eV at most). The search can miss a lower path or form. Of 53 routes that a test searched again, twice as hard and with other potentials, 4 ended with a saddle or a resting form over 0.1 eV lower, and 2 with one that much higher, by up to 23% of the barrier. ", "host": {"name": "ZrSi₂", "structure": "ZrSi₂ type (C49)", "space_group": "Cmcm (63)", "r²SCAN lattice constants, Å": [3.688, 14.868, 3.666], "r²SCAN bulk modulus, GPa": 133, "supercell": "120 sites, at least 13.93 Å from their images", "formation energy, eV per atom": {"r²SCAN": -0.66, "PBEsol": -0.76, "RPBE": -0.63, "optB86b-vdW": -0.67}, "r²SCAN mean Bader charges, e": {"Zr": 1.44, "Si": -0.72}, "r²SCAN chemical potentials, in eV from the pure elements'": {"Zr-rich (where Si vacancies cost nothing)": {"Zr": -0.4, "Si": -0.79}, "Si-rich": {"Zr": -1.99, "Si": 0.0}}}, "values": {"migration barrier, eV": {"r²SCAN": 3.19, "PBEsol": 3.01, "RPBE": 2.92, "optB86b-vdW": 3.02}, "solution energy, eV": {"r²SCAN": -1.42, "PBEsol": -1.14, "RPBE": -1.17, "optB86b-vdW": -1.06}, "highest saddle over the guest's own element, eV": {"r²SCAN": 1.77, "PBEsol": 1.86, "RPBE": 1.75, "optB86b-vdW": 1.96}, "directions": "That barrier is for travel along [1 0 0] or any equivalent.", "migration barrier within the (0 1 0) plane or any equivalent, eV": {"r²SCAN": 3.22, "PBEsol": 3.11, "RPBE": 2.94, "optB86b-vdW": 3.05}, "migration barrier in all three dimensions (an upper bound), eV": {"r²SCAN": 5.6, "PBEsol": 5.68, "RPBE": 5.27, "optB86b-vdW": 5.3}, "agreement": "r²SCAN, PBEsol, RPBE and optB86b-vdW put the migration barrier from 2.92 to 3.19 eV, a spread of 8% of r²SCAN's value."}, "rates": {"about": "Each is log₁₀ of a rate in s⁻¹, as ν exp(−E/kT) with that functional's energy. ν is 5.5 THz, the frequency in a sine-shaped well of the limiting hop's r²SCAN height, length and mass. That leaves out the entropy and the number of equivalent hops, which can add two or more decades, and an error of 0.1 eV is 0.75 decades at 400 °C.", "one interstitial's passages over the highest saddle": {"100 °C": {"r²SCAN": -30.3, "PBEsol": -27.9, "RPBE": -26.7, "optB86b-vdW": -28.1}, "400 °C": {"r²SCAN": -11.1, "PBEsol": -9.8, "RPBE": -9.1, "optB86b-vdW": -9.9}, "800 °C": {"r²SCAN": -2.2, "PBEsol": -1.4, "RPBE": -1.0, "optB86b-vdW": -1.4}}}, "the lowest form, in r²SCAN": {"form": "The guest lies off the sites, 2.0 Å from the nearest.", "guest's nearest atoms' distances, Å": {"Si": [2.3, 2.3, 2.3, 2.3, 2.3], "Zr": [2.96]}, "guest's Bader charge, e": -2.1, "guest's Bader volume, Å³": 19.5, "guest's moment, μB": 0.0, "relaxation volume, Å³": 16.3, "atoms around the guest (x y z from it, Å)": "Si 0.00 -2.30 0.00; Si 0.00 0.83 -2.14; Si 0.00 0.83 2.14; Si 2.14 0.85 0.00; Si -2.14 0.85 0.00; Zr 0.00 2.96 0.00; Zr 1.88 -1.36 1.88; Zr -1.88 -1.36 1.88; Zr 1.88 -1.36 -1.88; Zr -1.88 -1.36 -1.88"}, "the highest saddle, in r²SCAN": {"on a hop in which": "the guest moves 1.99 Å and an atom of Si moves 1.89 Å", "guest's nearest atoms' distances, Å": {"Si": [2.27, 2.33, 2.33, 2.62, 2.9], "Zr": [2.8, 2.84, 2.84]}, "guest's Bader charge, e": -1.37, "guest's Bader volume, Å³": 19.5, "guest's moment, μB": 0.0, "relaxation volume, Å³": 16.4, "atoms around the guest (x y z from it, Å)": "Si 2.23 -0.40 0.00; Si -1.10 0.37 2.02; Si -1.10 0.37 -2.02; Si -0.98 -2.43 0.00; Zr -1.13 2.56 0.00; Zr 0.84 -1.86 1.97; Zr 0.84 -1.86 -1.97; Si -2.88 0.34 0.00; Si 2.62 0.38 2.14; Si 2.62 0.38 -2.14"}, "path": {"about": "Energies here are r²SCAN's with the quicker settings, over form A, which is the lowest with the final ones. These hops can be repeated without end, and each round advances the guest by 3.69 Å along [1 0 0] on average.", "forms": {"A": {"energy, eV": 0.0, "form": "The guest lies off the sites, 2.0 Å from the nearest."}, "B": {"energy, eV": 2.59, "form": "The guest is on a site of Si, 0.11 Å from its centre. An atom of Si lies off the sites, 2.22 Å from the guest."}, "C": {"energy, eV": 2.59, "form": "The guest is on a site of Si, 0.1 Å from its centre. An atom of Si lies off the sites, 2.21 Å from the guest."}}, "hops": [{"from": "A", "to": "B", "in which": "the guest moves 1.99 Å and an atom of Si moves 1.89 Å", "top, eV": 3.13}, {"from": "B", "to": "C", "in which": "an atom of Si moves 1.93 Å and an atom of Si moves 1.92 Å", "top, eV": 3.09}, {"from": "C", "to": "B", "in which": "an atom of Si moves 1.93 Å and an atom of Si moves 1.92 Å", "top, eV": 3.09}, {"from": "B", "to": "A", "in which": "the guest moves 1.99 Å and an atom of Si moves 1.89 Å", "top, eV": 3.13}]}, "run_times": ["r²SCAN relaxation of the perfect supercell, in our DFT code (120 atoms): 83 s on 16 vCPUs (AMD EPYC).", "r²SCAN single points at the full cutoff, on the fine mesh with a search for lower electronic states, and on the coarse mesh, in our DFT code, 6 runs (120 to 121 atoms): 29 to 41 s each on one H100.", "single points in PBEsol, RPBE, optB86b-vdW, in our DFT code, 2 runs (120 to 121 atoms): 11 to 26 s each on one H100.", "relaxations of a reference crystal or molecule in each functional, in our DFT code, 8 runs (1 to 8 atoms): 6 to 79 s each on 8 vCPUs (AMD EPYC).", "a search for forms and paths with the learned potential PET-MAD-S 1.6, which only proposes structures (121 atoms): 1,683 s on 8 vCPUs (AMD EPYC).", "a stretch of the search for the lowest path, which is many r²SCAN relaxations and elastic bands, in our DFT code (121 atoms): 244 s on one H100."]}